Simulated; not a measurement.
{"material": "Pm-3n Nb₃Au(111) on R-3m Bi₂Te₃(0001)", "family": "metals on semiconductors and insulators", "design": {"substrate": "Bi2Te3", "film": "Nb3Au", "fit": 1}, "method": "One abrupt interface between two stoichiometric slabs in vacuum, at 0 K, with the film strained to the substrate. Indices are on the axes of each space group's standard setting. Each crystal was relaxed beforehand in r²SCAN+rVV10 in VASP. The learned potential PET-MAD ranked its faces and endings, and with D3 chose the arrangement, and but for magnetic metals and some other magnets set the film's thinning and inner displacements and each slab's far face, which DFT holds as they are. r²SCAN+rVV10 in our DFT code (PAW, 480 eV, dipole correction) relaxed up to 6 Å on each side of the interface, and the same atoms of each slab alone, for up to three pairs of endings. The values are those of the pair with the highest work of separation less the cost of its two cuts, which is the potential's less what the bare slabs gain in DFT. Band edges are those of the unstrained bulk crystals in HSE06, plus any spin–orbit shift, lined up by the atoms' potentials in each slab's middle, and followed to the interface along any field there. The spin–orbit shifts of Bi₂Te₃ are HSE06's own, on that build. They're how far the whole zone's edges move, against the mean potential, when the coupling is turned on.", "check_against_measurements": {"summary": "The barriers were compared with published measurements on 249 pairs, whatever face was measured and with a pair's two barriers related by its measured gap, and were 0.45 eV off for electrons and 0.53 for holes (root mean square), with the largest misses on wide gaps. Their differences between two substrates under one metal beat predicting none, though for electrons only narrowly without the gaps of over 5 eV, but those between two metals on one substrate didn't: they were 0.44 eV off against 0.38, though 70% of those measured at 0.2 eV or more had the right sign. The works were compared with those of 62 pairs, mostly from liquid drops on ceramics or glass and then raised by 28% (the median by which the solid metals' calculated surface energies exceed their liquids' measured surface tensions), and were 0.76 J/m² too high on average, most of all on nitrides, SiC and diamond, and their differences were worse than predicting none (1.04 against 0.54 J/m²). The dipole is unchecked. Where two metals' barriers were calculated to differ by 0.65 eV or more, the measured difference was typically a third of that, so a ranking of metals is the calculation's, and may not hold in real contacts. The 25 electron barriers that were calculated at 0.6 eV or less, with 1.5 eV or more for holes, were 0.5 eV too low on average. About a fifth of the library was added after this comparison: most of its magnets, ordered alloys and semimetals, every crystal of over 24 atoms, and those with Pr, Nd or a noble gas. Eleven electron barriers with those metals, seven of them Cr's, were then 0.77 eV off, or 0.43 without Cr on BN, which was 2.2 eV too low. Three more were stopped unfinished.", "properties": {"electron barrier": {"bar": "missed, with an error in a change of substrate of 0.63 eV, against a bar of 0.40 and 1.31 for predicting no change", "least_change_taken_as_resolved": "0.65 eV"}, "hole barrier": {"bar": "missed, with an error in a change of substrate of 0.80 eV, against a bar of 0.40 and 1.71 for predicting no change", "least_change_taken_as_resolved": "0.8 eV"}}, "failed": {"a barrier's change between two metals on one substrate": "an error of 0.44 eV, against a bar of 0.40 and 0.38 for predicting no change", "work of separation": "an error in a change of 1.04 J/m², against a bar of 0.45 and 0.54 for predicting no change"}}, "known_limit": "Against measurements of liquid metals on crystals with a gap, this method's works of separation did worse than predicting no change. They are those of ideal, clean faces, and can be many times the measured ones, above all on diamond, SiC and nitrides. Our DFT code often warns that a k-mesh, which is shifted off Γ, lacks the crystal's symmetry. For 107 bulk crystals with that warning, the HSE06 gaps were within 0.1 eV of VASP's. Its effect on the slabs is untested.", "warnings": ["Nothing tests how far the two crystals would react in time, or whether this interface could be grown. Other faces, endings or oxygen contents can give very different values."], "caution": "Some of these results are doubtful; see the notes after them.", "substrate": {"formula": "Bi2Te3", "space_group": "R-3m", "lattice_lengths_A": [4.393, 4.393, 31.582], "face": "(0001)", "cells_in_the_ending": 1, "outer_planes_before_relaxing": "Te, Bi at 1.7 Å", "on_the_relaxed_bare_face": "each element's outermost atom lies at a depth of 0.0 Å for Te and 1.7 Å for Bi", "hse06_gap_eV": 0.08, "r2scan_rvv10_gap_without_spin_orbit_coupling_eV": 0.72, "spin_orbit_coupling_included": true, "bare_ionisation_energy_eV": 5.29, "bare_electron_affinity_eV": 5.21}, "film": {"formula": "Nb3Au", "space_group": "Pm-3n", "lattice_lengths_A": [5.203, 5.203, 5.203], "face": "(111)", "cells_in_the_ending": 1, "outer_planes_before_relaxing": "Nb₃, Au at 0.8 Å, Nb₃ at 1.5 Å, Au at 2.3 Å", "on_the_relaxed_bare_face": "each element's outermost atom lies at a depth of 0.0 Å for Nb and 0.4 Å for Au", "note": "The lattice lengths are the unstrained crystal's, and the bare levels the strained film's.", "bare_work_function_eV": 3.96}, "fit": "1 cell of Nb₃Au(111) on 3 of Bi₂Te₃(0001), with [10-1] along [10-10], in 50.1 Å² and 77 atoms; the film is strained by +3.4% and +3.4% in the plane and −4.7% along its normal", "values": {"electron_barrier_eV": null, "hole_barrier_eV": null, "work_of_separation_J_per_m2": 2.18, "shortest_distance_across_A": 2.86, "interface_dipole_eV": null}, "standard_errors": {"electron_barrier_eV": null, "hole_barrier_eV": null, "interface_dipole_eV": null}, "definitions": {"electron_barrier_eV": "The substrate's conduction edge less the Fermi level.", "hole_barrier_eV": "The Fermi level less the substrate's valence edge.", "work_of_separation_J_per_m2": "The energy to part the interface into two relaxed slabs, with the film still strained.", "shortest_distance_across_A": "The shortest distance between an atom of the substrate and one of the film.", "interface_dipole_eV": "How far joining raises the film's levels against the substrate's, from where a common vacuum level puts them.", "standard_errors": "Rough allowances for tied endings, a field in a slab, charge in r²SCAN's bands or a semimetal's gap on the k-mesh. They aren't statistical, and leave out the method's own error."}, "search": ["the learned potential PET-MAD, with D3's dispersion, relaxed 32 placings of 2 pairs of endings, and has a work of separation of 2.50 J/m² for this one", "Bi₂Te₃ ends, before relaxing and in one cell of its face, in Te, Bi at 1.7 Å", "Nb₃Au ends, before relaxing and in one cell of its face, in Nb₃, Au at 0.8 Å, Nb₃ at 1.5 Å, Au at 2.3 Å"], "other_endings": null, "bonding": "shortest distance across 2.86 Å (Nb–Te, the film's atom first); contacts within 1.17 times their covalent radii and 0.7 Å of both atoms' shortest: Nb–Te 23.9 per nm² at 2.86–3.19 Å, Nb–Bi 6.0 per nm² at 3.00 Å", "structure": {"cell_A": [[0.0, 7.609, 0.0], [-6.59, -3.805, 0.0], [0.0, 0.0, 53.76]], "symbols": "Te Bi Te Bi Te Te Bi Te Bi Te Te Bi Te Bi Te Te Bi Te Bi Te Te Bi Te Bi Te Te Bi Te Bi Te Te Bi Te Bi Te Te Bi Te Bi Te Te Bi Te Bi Te Au Nb Nb Nb Au Nb Nb Nb Au Nb Nb Nb Au Nb Nb Nb Au Nb Nb Nb Au Nb Nb Nb Au Nb Nb Nb Au Nb Nb Nb", "substrate_atoms": 45, "positions_from_the_learned_potential_A": [[-4.39, 0.0, 6.53], [-2.19, 1.27, 8.24], [-4.39, 2.54, 10.3], [-4.39, 0.0, 12.34], [-2.2, 1.27, 14.06], [-4.39, 2.54, 17.07], [-2.2, 3.8, 18.79], [-2.2, 1.27, 20.83], [-4.39, 2.54, 22.87], [-2.2, 3.8, 24.59], [-2.2, 1.27, 27.6], [-4.39, 2.54, 29.32], [-4.43, -0.01, 31.42], [-2.21, 1.27, 33.14], [-3.85, 2.74, 35.42], [-6.58, -3.8, 6.53], [-4.39, -2.53, 8.24], [-6.59, -1.26, 10.3], [-6.59, -3.8, 12.34], [-4.39, -2.54, 14.06], [-6.59, -1.27, 17.07], [-4.39, -0.0, 18.79], [-4.39, -2.54, 20.83], [-6.59, -1.27, 22.87], [-4.39, -0.0, 24.59], [-4.39, -2.54, 27.6], [-0.0, 2.54, 29.32], [-6.56, 3.78, 31.42], [-4.4, -2.53, 33.11], [-0.1, 1.95, 35.43], [-2.19, 3.81, 6.53], [-6.58, 1.27, 8.24], [-2.19, -1.26, 10.3], [-2.2, 3.8, 12.34], [-0.0, 5.07, 14.06], [-2.2, -1.27, 17.07], [-0.0, -0.0, 18.79], [-0.0, 5.07, 20.83], [-2.2, -1.27, 22.87], [-0.0, -0.0, 24.59], [-6.59, 1.27, 27.6], [-2.2, -1.27, 29.32], [-2.2, 3.85, 31.42], [-0.0, 5.07, 34.39], [-2.66, -0.9, 35.43], [-0.01, 5.07, 47.23], [-0.55, 1.98, 46.55], [-2.42, -0.53, 46.56], [-3.66, 2.32, 46.55], [-4.4, 5.06, 46.08], [-1.67, 3.95, 45.33], [-0.14, 7.06, 45.33], [-4.8, 0.38, 45.33], [-2.21, 1.25, 44.37], [-2.71, 6.01, 43.95], [-4.42, 3.12, 43.95], [-6.07, -1.56, 43.95], [-0.01, 5.06, 43.18], [-3.95, 0.26, 42.43], [-2.19, 3.26, 42.44], [-0.48, 0.24, 42.43], [-4.4, 5.06, 41.74], [-4.89, 2.24, 41.04], [-0.01, 3.09, 41.04], [-1.72, 6.04, 41.04], [-2.21, 1.26, 40.36], [-6.13, 4.04, 39.56], [-4.42, -0.54, 39.56], [-2.65, 4.07, 39.55], [-0.01, 5.06, 38.91], [-0.6, 2.26, 38.19], [-2.14, -0.64, 38.19], [-3.88, 2.14, 38.19], [-4.41, 5.06, 37.63], [-1.7, 4.24, 36.7], [-6.47, 3.14, 36.7], [-5.04, 0.21, 36.7]], "relaxed_positions_A": [[-4.39, 0.0, 6.53], [-2.19, 1.27, 8.24], [-4.39, 2.54, 10.3], [-4.39, 0.0, 12.34], [-2.2, 1.27, 14.06], [-4.39, 2.54, 17.07], [-2.2, 3.8, 18.79], [-2.2, 1.27, 20.83], [-4.39, 2.54, 22.87], [-2.2, 3.8, 24.59], [-2.2, 1.27, 27.6], [-4.39, 2.54, 29.32], [-4.45, -0.0, 31.39], [-2.2, 1.27, 33.21], [-3.83, 2.8, 35.4], [-6.58, -3.8, 6.53], [-4.39, -2.53, 8.24], [-6.59, -1.26, 10.3], [-6.59, -3.8, 12.34], [-4.39, -2.54, 14.06], [-6.59, -1.27, 17.07], [-4.39, 0.0, 18.79], [-4.39, -2.54, 20.83], [-6.59, -1.27, 22.87], [-4.39, 0.0, 24.59], [-4.39, -2.54, 27.6], [0.0, 2.54, 29.32], [-6.56, 3.76, 31.39], [-4.39, -2.54, 33.02], [-0.06, 1.9, 35.4], [-2.19, 3.81, 6.53], [-6.58, 1.27, 8.24], [-2.19, -1.26, 10.3], [-2.2, 3.8, 12.34], [0.0, 5.07, 14.06], [-2.2, -1.27, 17.07], [0.0, 0.0, 18.79], [0.0, 5.07, 20.83], [-2.2, -1.27, 22.87], [0.0, 0.0, 24.59], [-6.59, 1.27, 27.6], [-2.2, -1.27, 29.32], [-2.17, 3.85, 31.39], [-0.01, 5.06, 34.43], [-2.73, -0.91, 35.4], [-0.01, 5.07, 47.26], [-0.55, 1.98, 46.58], [-2.42, -0.53, 46.59], [-3.66, 2.33, 46.59], [-4.4, 5.06, 46.12], [-1.67, 3.95, 45.36], [-0.15, 7.06, 45.36], [-4.81, 0.38, 45.36], [-2.21, 1.25, 44.4], [-2.71, 6.01, 43.98], [-4.43, 3.12, 43.98], [-6.08, -1.56, 43.98], [-0.01, 5.06, 43.21], [-3.95, 0.27, 42.47], [-2.19, 3.26, 42.47], [-0.48, 0.24, 42.47], [-4.4, 5.06, 41.77], [-4.91, 2.25, 41.03], [0.0, 3.1, 41.03], [-1.71, 6.03, 41.03], [-2.21, 1.26, 40.39], [-6.12, 4.04, 39.55], [-4.42, -0.55, 39.55], [-2.66, 4.08, 39.55], [-0.01, 5.06, 38.94], [-0.59, 2.23, 38.19], [-2.17, -0.62, 38.18], [-3.85, 2.17, 38.19], [-4.4, 5.07, 37.63], [-1.73, 4.26, 36.74], [-6.44, 3.16, 36.75], [-5.04, 0.17, 36.74]], "largest_force_eV_per_A": 0.034}, "notes_on_the_results": {"warnings": ["Spin–orbit coupling may close or invert Bi₂Te₃'s gap, so its edges may be out by a few tenths of an eV.", "The Fermi level has reached r²SCAN's own conduction band, whose carriers hold it back, so the barriers are less sure. The edges are read just behind the relaxed atoms.", "The comparison with measurements had no search of the whole zone, and took every spin–orbit shift from r²SCAN, so it doesn't test how the edges of Bi₂Te₃ are found here."], "why_null": "Values of electron_barrier_eV, hole_barrier_eV, interface_dipole_eV and other_endings that aren't known to be sound are left out."}, "run_times": ["structure search with the learned potential PET-MAD and D3 (77 atoms): 129 s on 16 vCPUs (Intel Xeon).", "r²SCAN+rVV10 potentials and edges of a bulk crystal in our DFT code (5 atoms): 7 s on 16 vCPUs (AMD EPYC).", "HSE06 band edges of a bulk crystal in our DFT code (5 atoms): 10 s on 16 vCPUs (AMD EPYC).", "r²SCAN+rVV10 relaxation of a slab in our DFT code, 5 runs (32 to 77 atoms): 73 to 560 s each on 16 vCPUs (AMD EPYC).", "r²SCAN+rVV10 single point of a slab in our DFT code, 5 runs (32 to 77 atoms): 42 to 589 s each on 16 vCPUs (AMD EPYC, Intel Xeon).", "HSE06 band edges of Bi₂Te₃, at listed points and over the zone, in our DFT code (5 atoms): 14 s on 16 vCPUs (AMD EPYC).", "HSE06 band edges of Bi₂Te₃ over the zone, without and with spin–orbit coupling, each started from r²SCAN, in our DFT code (5 atoms): 174 s on 16 vCPUs (Intel Xeon)."]}